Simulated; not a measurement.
{"property": "how strain changes a point defect's energies", "host": "SiGe ordered as zinc blende", "formula": "SiGe", "defect": "Se on a site of Si", "symbol": "Se_Si", "method": "Plane-wave PAW DFT, in a supercell of 256 sites with one k-point away from Γ, Gaussian smearing of 0.01 eV and no symmetry, at 0 K and without vibrations, dispersion or spin–orbit coupling. Each charge starts from its own lowest site, structure and spin, which a search of many sites, rebonded shapes and random moves had found in r²SCAN and HSE06, without strain. HSE06 relaxed the atoms to 0.005 eV/Å without strain, and to 0.01 at each strain of the series. DD-r²SCAN and r²SCAN each moved the atoms again, without strain. Each method has its own lattice and elastic constants, and its cutoff's middle is 390 eV in HSE06, 450 eV in DD-r²SCAN and 450 eV in r²SCAN. DD-r²SCAN is a dielectric-dependent global hybrid on r²SCAN, whose 7.7% of exact exchange is the inverse of r²SCAN's optical permittivity. G₀W₀ gives only the slope of the host's gap, on r²SCAN's orbitals and lattice and among 6×6×6 k-points. Each relaxed cell was searched for lower electronic states, with an open shell's net spin held. A strained one starts from the unstrained structure and magnetic order, so another form may come lower under strain. Dipoles come from the stress less the perfect supercell's, averaged over the defect's own symmetry. Charged formation energies have Kumagai and Oba's correction, with r²SCAN's static permittivity and its slope in the strain. Their dipoles take the band edge's own slope, in place of the program's estimated offset.", "known_error": "Against measurements, and as a share of their mean size, HSE06 missed the volumes of 12 dopants in Si, Ge, GaAs and diamond by 20% on average, the pressure shifts of 16 levels in Si, Ge, GaAs and InP by 19%, and the traceless dipoles of 6 defects in Si and diamond by 26%, with every clear sign right. Most of those levels' shifts are largely the band's own. No other host was checked, and so no oxide or nitride.", "definitions": "Strain and stress are positive in tension. The conventional cell's a lies along x and its b in the plane of x and y, and tensors are listed as xx, yy, zz, yz, xz and xy. The elastic dipole is minus the formation energy's slope in the strain, with the atoms' chemical potentials fixed. The relaxation volume is that energy's slope in the pressure, where 1 Å³ is 6.24 meV/GPa. It's the crystal's change of volume at a fixed number of sites. An atom's listed neighbours are only its nearest, and may leave out bonds that are over about a tenth longer. A charged defect's values depend on where its electrons go, and have the Fermi level tied to the valence band's top unless they name the conduction band. Where a strain splits either edge, dipoles and slopes take its mean, while the series takes the highest valence state and the lowest conduction one. Under biaxial strain the crystal is a film on the named plane with a free face, and under uniaxial stress a bar along the named direction with free sides, both by linear elasticity.", "notes": [], "host_crystal": {"space_group": "F-43m", "a_b_c_Å": {"HSE06": [5.551, 5.551, 5.551], "DD-r²SCAN": [5.539, 5.539, 5.539], "r²SCAN": [5.547, 5.547, 5.547]}, "volume_per_atom_Å3": {"HSE06": 21.38, "DD-r²SCAN": 21.24, "r²SCAN": 21.33}, "bulk_modulus_GPa": {"HSE06": 85, "DD-r²SCAN": 87, "r²SCAN": 84}, "elastic_constants_in_HSE06_GPa": {"C11": 150, "C12": 53, "C44": 76}, "band_gap_eV": {"HSE06": 1.1, "DD-r²SCAN": 1.08, "r²SCAN": 0.77}, "gap_under_pressure_meV_per_GPa": {"HSE06": -17.6, "DD-r²SCAN": -16.5, "r²SCAN": -17.5, "G₀W₀": -11.4}, "dipole_to_add_per_unit_charge_for_the_conduction_band_in_HSE06_eV": [-1.5, -1.5, -1.5, 0.0, 0.0, 0.0]}, "states": [{"charge": 2, "net_spin_μB": 0, "structure_in_HSE06": {"point_group_within_0.04_Å": "-43m", "in_words": "One Se has 4 Ge at 2.59 Å, and lies on a site of Si, which in the perfect crystal has 4 neighbours at a mean 2.40 Å.", "nearest_atoms_Å": ["Se 0.00 0.00 0.00", "Ge 1.49 -1.49 -1.49", "Ge -1.49 1.49 -1.49", "Ge -1.49 -1.49 1.49", "Ge 1.49 1.49 1.49"]}, "Bader_charges_and_volumes_in_HSE06": "Se -0.66 e and 28.7 Å³; the perfect host's Ge -0.29 e and 23.2 Å³; the perfect host's Si +0.29 e and 19.6 Å³", "elastic_dipole_eV": {"HSE06": [5.1, 5.1, 5.1, 0.0, 0.0, 0.0], "DD-r²SCAN": [5.2, 5.2, 5.2, 0.0, 0.0, 0.0], "r²SCAN": [5.3, 5.3, 5.3, 0.0, 0.0, 0.0]}, "relaxation_volume_Å3": {"HSE06": 9.5, "DD-r²SCAN": 9.6, "r²SCAN": 10.1}, "relaxation_volume_with_the_Fermi_level_at_the_conduction_band_Å3": {"HSE06": 3.9, "DD-r²SCAN": 4.3, "r²SCAN": 4.5}, "slopes_of_the_formation_energy": {"meV_per_%_of_biaxial_strain": {"(0 0 1)": {"HSE06": -66, "DD-r²SCAN": -68, "r²SCAN": -69}}, "meV_per_%_of_strain_under_uniaxial_stress": {"[1 1 0]": {"HSE06": -31, "DD-r²SCAN": -33, "r²SCAN": -33}}}}, {"charge": 1, "net_spin_μB": 1, "structure_in_HSE06": {"point_group_within_0.04_Å": "-43m", "in_words": "One Se has 4 Ge at 2.60 Å, and lies on a site of Si, which in the perfect crystal has 4 neighbours at a mean 2.40 Å. The largest moments, in μB, are 0.11 on Ge, 0.11 on Ge, 0.11 on Ge and 0.11 on Ge.", "nearest_atoms_Å": ["Se 0.00 0.00 0.00", "Ge 1.50 -1.50 -1.50", "Ge -1.50 1.50 -1.50", "Ge -1.50 -1.50 1.50", "Ge 1.50 1.50 1.50"]}, "Bader_charges_and_volumes_in_HSE06": "Se -0.58 e and 28.4 Å³", "elastic_dipole_eV": {"HSE06": [4.9, 4.9, 4.9, 0.0, 0.0, 0.0], "DD-r²SCAN": [5.2, 5.2, 5.2, 0.0, 0.0, 0.0], "r²SCAN": [5.2, 5.2, 5.2, 0.0, 0.0, 0.0]}, "relaxation_volume_Å3": {"HSE06": 9.3, "DD-r²SCAN": 9.5, "r²SCAN": 9.8}, "relaxation_volume_with_the_Fermi_level_at_the_conduction_band_Å3": {"HSE06": 6.5, "DD-r²SCAN": 6.9, "r²SCAN": 7.0}, "slopes_of_the_formation_energy": {"meV_per_%_of_biaxial_strain": {"(0 0 1)": {"HSE06": -64, "DD-r²SCAN": -67, "r²SCAN": -67}}, "meV_per_%_of_strain_under_uniaxial_stress": {"[1 1 0]": {"HSE06": -31, "DD-r²SCAN": -32, "r²SCAN": -32}}}}, {"charge": 0, "net_spin_μB": 0, "structure_in_HSE06": {"point_group_within_0.04_Å": "-43m", "in_words": "One Se has 4 Ge at 2.61 Å, and lies on a site of Si, which in the perfect crystal has 4 neighbours at a mean 2.40 Å.", "nearest_atoms_Å": ["Se 0.00 0.00 0.00", "Ge 1.51 -1.51 -1.51", "Ge -1.51 1.51 -1.51", "Ge -1.51 -1.51 1.51", "Ge 1.51 1.51 1.51"]}, "Bader_charges_and_volumes_in_HSE06": "Se -0.51 e and 28.0 Å³", "elastic_dipole_eV": {"HSE06": [0.0, 0.0, 0.0], "DD-r²SCAN": [0.0, 0.0, 0.0], "r²SCAN": [0.0, 0.0, 0.0]}, "relaxation_volume_Å3": {"HSE06": 9.1, "DD-r²SCAN": 9.3, "r²SCAN": 9.5}, "slopes_of_the_formation_energy": {"meV_per_%_of_biaxial_strain": {"(0 0 1)": {"HSE06": -62, "DD-r²SCAN": -65, "r²SCAN": -65}}, "meV_per_%_of_strain_under_uniaxial_stress": {"[1 1 0]": {"HSE06": -30, "DD-r²SCAN": -31, "r²SCAN": -31}}}}], "levels": [{"transition": "(+2/+1)", "above_the_valence_band_eV": {"HSE06": 0.4, "DD-r²SCAN": 0.31, "r²SCAN": 0.11}, "growth_of_its_distance_from_the_valence_band_meV_per_GPa": {"HSE06": -1, "DD-r²SCAN": -1, "r²SCAN": -2}, "growth_of_its_distance_from_the_conduction_band_meV_per_GPa": {"HSE06": -16, "DD-r²SCAN": -16, "r²SCAN": -16}}, {"transition": "(+1/0)", "above_the_valence_band_eV": {"HSE06": 0.76, "DD-r²SCAN": 0.69, "r²SCAN": 0.48}, "growth_of_its_distance_from_the_valence_band_meV_per_GPa": {"HSE06": -1, "DD-r²SCAN": -2, "r²SCAN": -2}, "growth_of_its_distance_from_the_conduction_band_meV_per_GPa": {"HSE06": -16, "DD-r²SCAN": -15, "r²SCAN": -15}}], "agreement_of_the_methods": "Each of the defect's volumes and slopes has 3 methods. Of the 13 that aren't close to zero, they agree on every sign, and their range is a median 5% of the largest size. With r²SCAN in a supercell of 512 sites with its own shape and k-point, the relaxation volume of the charge +2 is 10.1 Å³ against 10.1, which differs by 0% of the host's volume per atom. Its dipole's components change by up to 0.0 eV and its principal values by 0.0, of at most 5.3. With r²SCAN in a supercell of 512 sites with its own shape and k-point, the relaxation volume of the charge +1 is 9.7 Å³ against 9.8, which differs by 1% of the host's volume per atom. Its dipole's components change by up to 0.1 eV and its principal values by 0.1, of at most 5.2. With r²SCAN in a supercell of 512 sites with its own shape and k-point, the relaxation volume of the charge 0 is 8.9 Å³ against 9.5, which differs by 3% of the host's volume per atom. Its dipole's components change by up to 0.7 eV and its principal values by 1.8, of at most 5.0.", "series_in_HSE06": {"hydrostatic_pressure": {"volume_change_%": [-1.5, 0.0, 1.5], "pressure_GPa": [1.32, 0.0, -1.23], "band_gap_eV": [1.074, 1.096, 1.118], "charge_+2": {"change_in_formation_energy_meV": [76, 0, -75], "the_same_at_the_conduction_band_meV": [32, 0, -31], "mean_distance_from_Se_to_its_4_nearest_Ge_Å": [2.571, 2.586, 2.599]}, "charge_+1": {"change_in_formation_energy_meV": [74, 0, -74], "the_same_at_the_conduction_band_meV": [52, 0, -52], "mean_distance_from_Se_to_its_4_nearest_Ge_Å": [2.587, 2.601, 2.616]}, "charge_0": {"change_in_formation_energy_meV": [72, 0, -73], "mean_distance_from_Se_to_its_4_nearest_Ge_Å": [2.6, 2.613, 2.626]}, "(+2/+1)_above_the_valence_band_eV": [0.396, 0.398, 0.399], "(+1/0)_above_the_valence_band_eV": [0.758, 0.76, 0.761]}, "biaxial_strain_on_(0 0 1)": {"strain_%": [-2.0, -1.0, 0.0, 1.0, 2.0], "stress_GPa": [-3.53, -1.71, 0.0, 1.6, 3.09], "volume_change_per_unit_strain": 1.29, "band_gap_eV": [0.855, 0.977, 1.096, 0.923, 0.755], "rise_of_the_valence_top_beyond_its_mean_slope_meV": [99, 47, 0, 88, 174], "what_spin–orbit_coupling_would_add_to_that_rise_meV": [1, 0, 0, -29, -40], "charge_+2": {"change_in_formation_energy_meV": [316, 157, 0, 108, 205], "the_same_at_the_conduction_band_meV": [-166, -81, 0, -239, -477], "mean_distance_from_Se_to_its_4_nearest_Ge_Å": [2.56, 2.573, 2.586, 2.599, 2.613]}, "charge_+1": {"change_in_formation_energy_meV": [202, 105, 0, 18, 24], "the_same_at_the_conduction_band_meV": [-39, -14, 0, -155, -318], "mean_distance_from_Se_to_its_4_nearest_Ge_Å": [2.577, 2.589, 2.601, 2.614, 2.627]}, "charge_0": {"change_in_formation_energy_meV": [80, 51, 0, -73, -166], "mean_distance_from_Se_to_its_4_nearest_Ge_Å": [2.589, 2.601, 2.613, 2.624, 2.635]}, "(+2/+1)_above_the_valence_band_eV": [0.284, 0.347, 0.398, 0.309, 0.217], "(+1/0)_above_the_valence_band_eV": [0.638, 0.706, 0.76, 0.669, 0.571]}, "uniaxial_stress_along_[1 1 0]": {"strain_%": [-1.0, 0.0, 1.0], "stress_GPa": [-1.62, 0.0, 1.55], "volume_change_per_unit_strain": 0.62, "band_gap_eV": [0.991, 1.096, 1.006], "rise_of_the_valence_top_beyond_its_mean_slope_meV": [71, 0, 42], "what_spin–orbit_coupling_would_add_to_that_rise_meV": [-24, 0, -8], "charge_+2": {"change_in_formation_energy_meV": [172, 0, 50], "the_same_at_the_conduction_band_meV": [-39, 0, -131], "mean_distance_from_Se_to_its_4_nearest_Ge_Å": [2.58, 2.586, 2.592]}, "charge_+1": {"change_in_formation_energy_meV": [96, 0, 4], "the_same_at_the_conduction_band_meV": [-9, 0, -86], "mean_distance_from_Se_to_its_4_nearest_Ge_Å": [2.595, 2.601, 2.607]}, "charge_0": {"change_in_formation_energy_meV": [20, 0, -41], "mean_distance_from_Se_to_its_4_nearest_Ge_Å": [2.607, 2.613, 2.618]}, "(+2/+1)_above_the_valence_band_eV": [0.323, 0.398, 0.353], "(+1/0)_above_the_valence_band_eV": [0.685, 0.76, 0.715]}}, "run_times": ["HSE06 relaxation and search for lower states of the perfect supercell, in the DFT code (256 atoms): 55 s on one H200.", "HSE06 relaxation and search for lower states, in the DFT code, 3 runs (256 atoms): 1,791 to 3,409 s each on 32 vCPUs (AMD EPYC, Intel Xeon).", "HSE06 relaxations and searches for lower states under strain of the perfect supercell, in the DFT code, 3 runs (256 atoms): 92 to 180 s each on one H200.", "HSE06 relaxations and searches for lower states under strain, in the DFT code, 3 runs (256 atoms): 465 to 557 s each on one H100.", "DD-r²SCAN relaxation and search for lower states of the perfect supercell, in the DFT code (256 atoms): 74 s on one H200.", "DD-r²SCAN relaxation and search for lower states, in the DFT code, 3 runs (256 atoms): 88 to 103 s each on one H100.", "r²SCAN relaxation and search for lower states of the perfect supercell, in the DFT code, 2 runs (256 to 512 atoms): 131 to 1,737 s each on 32 vCPUs (AMD EPYC, AMD EPYC 9755).", "r²SCAN relaxation and search for lower states, in the DFT code, 6 runs (256 to 512 atoms): 326 to 2,827 s each on 32 vCPUs (AMD EPYC, Intel Xeon)."]}